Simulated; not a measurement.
{"series": "Substitutional W at the 1/2⟨110⟩ 60° dislocation in fcc elements", "what_changes": "the host", "about": "These values are gathered from the members' own records, and the series may have further members that aren't given here. A pair of members is compared in the methods that have both. The methods disagree on it if two put it in opposite orders, each by more than any stated margin, and it's otherwise too close to tell if one is within that margin. Signs are counted likewise. A percentage is null where the mean size is within the margin. Agreement between methods doesn't show that they're right.", "quantities": [{"quantity": "the binding energy at the best place found, in eV (positive for attraction)", "methods_and_checks": ["Plane-wave PAW DFT, on periodic arrays of dislocations 1 to 4 nm apart. PBEsol relaxed the structures, or RPBE those of Fe, Co and Ni, and the other methods are single points. This kind of calculation narrowly missed its check against measurements. r²SCAN gave 9 of 13 bindings within a factor of 1.5 (median error 18%), while H in Al, N in Fe, O in Ta and Ag in Al were 36 to 70% too weak. Differences between like cases had 13 of 16 signs right, but a median error of 53%, where 50% was allowed. That covers only the hosts Al, Fe, Ni, Cu, Ag, Ta and W."], "members": [{"member": "Al", "note": "Its record lists doubts.", "PBEsol": 0.0, "r²SCAN": -0.01, "RPBE": 0.0}, {"member": "Cu", "r²SCAN": 0.14, "RPBE": 0.07}, {"member": "Rh", "r²SCAN": 0.3}, {"member": "Ir", "PBEsol": 0.4}, {"member": "Pt", "note": "Its record lists doubts.", "PBEsol": 0.01, "r²SCAN": -0.01, "RPBE": -0.01}, {"member": "Au", "note": "Its record lists doubts.", "PBEsol": -0.02, "r²SCAN": -0.02, "RPBE": -0.01}]}]}